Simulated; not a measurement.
{"formula": "RaSrZrSnO6", "space_group": "F-43m", "property": "effective masses", "method": {"name": "r²SCAN without spin–orbit coupling or phonons, as the bare bands' conductivity masses, averaged over each edge's carriers at 300 K", "program": "The DFT code and BoltzTraP2 26.3.1", "known_error": "In our tests against HSE06 with spin–orbit coupling, r²SCAN's mean masses were 8% off for the electrons of 12 semiconductors and 13% off for the holes of nine, which were mostly too light."}, "notes": ["The distance to the next band is the least at one k-point, among the states within 0.1 eV of the edge.", "The remaining notes are on the crystal's structure and ground state.", "Nearly all the compounds of Ra from which the hull is built are copies of like elements' compounds, so a missing competing phase is likelier than usual.", "The gap in r²SCAN is typically 20 to 30% too narrow, by our tests."], "caution": "Some of these results are doubtful; see the notes after them.", "values": {"electron_mass_mₑ": 0.47, "electron_density_of_states_mass_mₑ": 0.99, "effective_density_of_conduction_states_at_300_K_per_cm3": 2.5e+19, "conduction_bottom_at": "X", "distance_to_the_next_conduction_band_eV": 0.25, "hole_mass_mₑ": 2.0, "hole_density_of_states_mass_mₑ": 7.0, "effective_density_of_valence_states_at_300_K_per_cm3": 4.7e+20, "valence_top_at": "Γ", "distance_to_the_next_valence_band_eV": 0.0}, "structure": {"cell": {"a": 8.317}, "sites": [["Ra", "4a", 0, 0, 0], ["Sr", "4b", 0.5, 0.5, 0.5], ["Zr", "4c", 0.25, 0.25, 0.25], ["Sn", "4d", 0.75, 0.75, 0.75], ["O", "24g", 0.5015, 0.25, 0.25]], "relaxed_in": "r²SCAN", "starting_structure": "a guess, made by putting other elements into another crystal's structure, with its cell estimated from like compounds, by learned potentials and a fit to DFT's volumes"}, "ground_state": {"method": "r²SCAN", "program": "dft", "energy_above_hull_meV_per_atom": 27, "magnetic_order": "none"}, "notes_on_the_results": {"notes": ["Three bands meet at the valence top, to within 5 meV.", "HSE06 puts the conduction bottom at Γ, so the electrons' masses may differ from these."]}, "run_times": {"this_property": ["r²SCAN single point with band energies, 4 runs (10 atoms, 4×4×4 k-mesh): from 10 s (bands at 20 k-points) to 40 s (bands at 148 k-points) on 4 vCPUs (Intel Xeon), summing to 97 s.", "r²SCAN single point with band energies, 2 runs (10 atoms, 4×4×4 k-mesh, bands at 320 k-points): 24 to 29 s each on 16 vCPUs (Intel Xeon).", "BoltzTraP2, band interpolation and Boltzmann transport (10 atoms, 10 bands, 270 irreducible k-points): 12 s on 4 vCPUs (AMD EPYC).", "Together these used 21 vCPU-minutes."]}}